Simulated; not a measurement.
{"series": "Adsorption of the radicals CH3, NH2, OH and F on bare wurtzite ZnO(10-10)", "what_changes": "the element", "about": "These values are gathered from the members' own records, and the series may have further members that aren't given here. A pair of members is compared in the methods that have both. The methods disagree on it if two put it in opposite orders, each by more than any stated margin, and it's otherwise too close to tell if one is within that margin. Signs are counted likewise. A percentage is null where the mean size is within the margin. Agreement between methods doesn't show that they're right.", "quantities": [{"quantity": "adsorption energy, in eV", "methods_and_checks": ["Plane-wave PAW DFT, with one adsorbate in a periodic slab's cell. A learned potential proposed the poses, r²SCAN+rVV10 relaxed the best, and the other functionals took its lowest structure, which they relaxed again on metals and left as it was elsewhere, so another form may be lower in them. Each value is for the lowest structure found in which the adsorbate stays whole, counted from the clean slab and the free adsorbate, and is negative for binding. A member that reacted in every start, or in effect in its lowest structure, is missing. Reactions weren't searched for and no barrier was calculated, so a member with no remark on a lower product may be only metastable too. Members can also differ in their cell, as each one's coverage shows, and unlike surfaces in their slab's thickness and in how fully they're ended."], "members": [{"member": "NH2", "note": "0.7 per nm²; N bonded to the surface's Zn at 2.02 Å; on a denser k-mesh than usual; this state may have a partly filled band, so its energy may depend more than usual on the coverage; its class is unchecked against measurements; its own record has a doubt", "r²SCAN+rVV10": -1.44, "rev-vdW-DF2": -1.68, "RPBE-D3": -1.68}, {"member": "OH", "note": "0.7 per nm²; O bonded to the surface's Zn at 1.99 Å; on a denser k-mesh than usual; this state may have a partly filled band, so its energy may depend more than usual on the coverage; its class is unchecked against measurements; its own record has a doubt", "r²SCAN+rVV10": -1.9, "rev-vdW-DF2": -2.1, "RPBE-D3": -1.96}, {"member": "F", "note": "0.7 per nm²; F bonded to the surface's Zn at 1.99 Å; on a denser k-mesh than usual; this state may have a partly filled band, so its energy may depend more than usual on the coverage; its class is unchecked against measurements; its own record has a doubt", "r²SCAN+rVV10": -2.88, "rev-vdW-DF2": -3.09, "RPBE-D3": -2.86}], "agreement": {"margin": 0.05, "all methods": {"on_each_member's_sign": {"agree": 3, "disagree": 0}, "on_each_pair's_order": {"agree": 3, "disagree": 0}}, "rev-vdW-DF2 against r²SCAN+rVV10": {"on_each_member's_sign": {"agree": 3, "disagree": 0}, "on_each_pair's_order": {"agree": 3, "disagree": 0}, "mean_difference": -0.217, "mean_absolute_difference_as_percent_of_the_mean_size": 10.5, "mean_absolute_difference_in_changes_between_members_as_percent_of_their_mean_size": 2.8}, "RPBE-D3 against r²SCAN+rVV10": {"on_each_member's_sign": {"agree": 3, "disagree": 0}, "on_each_pair's_order": {"agree": 3, "disagree": 0}, "mean_difference": -0.0933, "mean_absolute_difference_as_percent_of_the_mean_size": 5.1, "mean_absolute_difference_in_changes_between_members_as_percent_of_their_mean_size": 18.1}}}]}